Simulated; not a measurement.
{"capacitor": "A film of tetragonal (P4₂/nmc) Hf₀.₅Zr₀.₅O₂ (100), 8 cation planes thick, at the polar bulk's lattice, between Ti-ended TiN(111) electrodes", "model": "It's a periodic stack at 0 K, which starts as one domain with abrupt, coherent interfaces, though the search may move their outermost anions. One slab of the electrode joins the film's top to the next image's bottom, which shorts the capacitor. The cell's area is 79.2 Å², each plane has 6 of the film's cations, and the electrodes are strained onto it. The alloy is one ordered arrangement, with the same composition in every layer, so its gap can differ from a random alloy's. Below, the bulk is a crystal that is held at the film's lattice in the plane, and relaxed across it. Unless a change is named, the film starts stoichiometric, with each face ending in half of a plane of O, one for each outermost cation. The face's indices are those of the fluorite's cube, and the fourfold axis lies in the plane, along the polar bulk's long axis. Polarisation is counted from the cubic fluorite's, with every O kept between its two planes of cations.", "method": "Plane-wave PAW DFT in VASP 6.6.1 at 520 eV, with 2 irreducible k-points, Gaussian smearing of 0.15 eV and no spin. For each face the learned potential PET-MAD proposed structures, from a basin-hopping search of the registry and the outermost atoms' places, at one orientation of the electrode. Where it found several low ones, they were ranked by three DFT steps each, in a film of 6 cation planes whose middle was held as in the bulk. The whole stack's atoms and its third cell vector were then relaxed in r²SCAN+rVV10, with PET-MAD proposing the steps. Every other method is a single point on that structure. A barrier is the distance from the Fermi level to the film's band edge, extrapolated to its outermost cations along the straight line of the electrostatic potential at its middle's atoms, whose slope is the field. In a polar (001) fluorite that line is fitted with a tail from each face, which falls to 31% a plane, so its field is the one that the middle would have without the faces' distortions. r²SCAN+rVV10's edges are those of a crystal that repeats the film's middle, on a Γ-centred mesh and without spin–orbit coupling. Each other method's edges are those, moved by its difference from r²SCAN+rVV10 in the bulk. r²SCAN+rVV10, PBEsol, LDA and RPBE, whose gaps are too small, are each self-consistent in the whole stack, as is TASK, whose gap is wider. The values with HSE06's edges keep r²SCAN+rVV10's potential and Fermi level in the stack. The polarisation is the Berry phase of the crystal that repeats the middle, and the displacement field adds the electrons' response to the film's field, by PBEsol's optical permittivity. A layer's offset is null where it lacks a fifth or more of the bulk's anions. A contact is a pair within 1.2 times the sum of its covalent radii, and isn't a bond where anions lie between two metals.", "known_errors": "These ideal interfaces miss our marks against measured ones, which are rough, oxidised and full of defects. Our 52 barriers with HSE06's edges are a mean of 0.6 eV (28%) off, counting three that we couldn't calculate as wholly wrong, and their changes between electrodes 0.47 eV (94%), with 71% of signs right. In GaN the Fermi level always came out too near the valence band, by up to 1.2 eV. In our own tests, HSE06 in the whole stack differed from its edges alone by a mean of 0.15 eV, and by up to 0.7 (25%). An electrode twice as thick moved two stacks' barriers by up to 0.07 eV (3%), and Quantum ESPRESSO matched VASP's PBEsol barriers to a mean of 0.01 eV (under 1%). These energies have no measured values to be checked against. Faces of nearly the same energy can have very different barriers, and the search can miss a lower one. Between HfO₂, Hf₀.₅Zr₀.₅O₂ and ZrO₂ on one electrode, beyond the usual shift between those films, 30% of the barriers differed by over 0.25 eV (14% of their mean), and the worst by 2.5 eV, which can reverse the change on switching. So such a difference may come from the face that was found, and not from the film or electrode.", "numerical_checks": "The relaxation took 15 DFT points, and left a largest force of 0.047 eV/Å. A single point with spin ended with moments of up to 0.31 µB, on Ti, and an energy 0.152 eV a cell lower. A finer k-mesh moves PBEsol's barriers by up to 0.011 eV (0.2% of its gap), and the voltage across the film from -0.001 to 0.005 V. Spin moves r²SCAN+rVV10's barriers by up to 0.047 eV (1.0% of its gap), and the voltage across the film from -0.001 to 0.019 V.", "the_film's_bulk": {"lattice": "held at the film's in the plane", "atoms_in_its_cell": 12, "that_cell's_r²SCAN+rVV10_edges_A": [5.245, 5.035, 5.057], "angles_deg": [90.0, 90.0, 90.0], "gaps_eV": {"r²SCAN+rVV10": 4.86, "PBEsol": 4.27, "LDA": 4.22, "RPBE": 4.38, "TASK": 5.58, "HSE06": 6.0}, "the_polar_phase's_r²SCAN+rVV10_polarisation_across_the_film_uC_per_cm2": 54.7, "its_PBEsol_optical_permittivity": 5.22}, "the_electrodes": {"crystal": "rock-salt TiN", "face": "Ti-ended TiN(111)", "r²SCAN+rVV10_bulk_a_b_c_A": [4.222, 4.222, 4.222], "principal_strains_to_fit_the_film_percent": [1.4, 1.2], "atomic_planes": 7, "atoms_in_its_first_plane": {"Ti": 10}}, "against_the_polar_film": {"about": "Both capacitors have the same atoms and the polar bulk's lattice in the plane, and each has its own lowest interfaces.", "this_film": "It stays tetragonal.", "the_polar_film": "It stays polar, with 90% of the bulk's polarisation across its middle, though at a face it became distorted.", "energy_over_the_polar_capacitor_meV_per_formula_unit": {"r²SCAN+rVV10": 30.0, "PBEsol": 33.0, "LDA": 33.0, "RPBE": 33.0, "the_methods_agree_in_sign": "yes", "PBEsol_on_a_finer_k-mesh": 32.0, "r²SCAN+rVV10_with_spin": 29.0}, "the_same_for_the_bulk_crystals_in_that_plane_meV_per_formula_unit": {"r²SCAN+rVV10": 63.0, "PBEsol": 60.0, "LDA": 57.0, "RPBE": 64.0}, "what_the_two_interfaces_and_the_field_add_to_that_difference_J_per_m2": {"r²SCAN+rVV10": -0.32, "PBEsol": -0.26, "LDA": -0.24, "RPBE": -0.3}}, "the_film": {"outcome": "It stays tetragonal.", "between_the_outermost_cation_planes_A": 17.51, "barriers_at_the_bottom_and_top_eV": {"HSE06's edges on r²SCAN+rVV10's line-up": {"for_electrons": [1.05, 1.05], "for_holes": [4.94, 4.94]}, "r²SCAN+rVV10": {"for_electrons": [0.61, 0.61], "for_holes": [4.24, 4.24]}, "PBEsol": {"for_electrons": [0.47, 0.47], "for_holes": [3.79, 3.79]}, "LDA": {"for_electrons": [0.44, 0.44], "for_holes": [3.77, 3.77]}, "RPBE": {"for_electrons": [0.49, 0.49], "for_holes": [3.87, 3.87]}, "TASK": {"for_electrons": [0.75, 0.75], "for_holes": [4.82, 4.82]}, "PBEsol_on_a_finer_k-mesh": {"for_electrons": [0.46, 0.46], "for_holes": [3.8, 3.79]}, "r²SCAN+rVV10_with_spin": {"for_electrons": [0.56, 0.58], "for_holes": [4.29, 4.27]}}, "upward_field_in_the_film_MV_per_cm": {"r²SCAN+rVV10": 0.0, "PBEsol": 0.0, "LDA": 0.0, "RPBE": 0.0, "TASK": 0.0}, "r²SCAN+rVV10_in_the_middle": {"upward_polarisation_of_its_structure_at_no_field_uC_per_cm2": 0.2, "upward_displacement_field_uC_per_cm2": 0.2, "strain_across_the_film_percent": 0.0}, "r²SCAN+rVV10_cation_planes_from_the_bottom": {"height_A": [0.0, 2.4, 4.96, 7.49, 10.02, 12.54, 15.11, 17.51], "cations'_offset_above_their_layer's_anions_A": [null, -0.03, 0.0, 0.0, 0.0, 0.0, 0.03, null], "that_offset_in_the_bulk_A": [0.0, 0.0, 0.0, 0.0, 0.0, 0.0, 0.0, 0.0], "states_at_the_Fermi_level_per_eV_and_cation": [0.33, 0.033, 0.0032, 0.00037, 0.0004, 0.0034, 0.034, 0.32], "cations'_mean_Bader_charge_e": [2.03, 2.66, 2.68, 2.67, 2.67, 2.67, 2.66, 2.03]}, "r²SCAN+rVV10_interfaces": {"bottom": {"outermost_cations_to_the_electrode's_first_plane_A": 2.64, "that_plane's_buckling_A": 0.18, "outermost_non-metals'_heights_beyond_those_cations_A": {"O": [1.27, 1.28, 1.28, 1.33, 1.36, 1.53]}, "contacts_from_the_film_to_the_electrode": [{"pair": "O–Ti", "per_nm2": 22.7, "shortest_and_mean_A": [2.08, 2.19]}, {"pair": "Zr–Ti", "per_nm2": 13.9, "shortest_and_mean_A": [2.88, 3.37]}, {"pair": "Hf–Ti", "per_nm2": 11.4, "shortest_and_mean_A": [2.88, 3.22]}], "Bader_charge_of_the_electrode's_nearer_half_e_per_nm2": 5.77, "outermost_non-metals'_mean_Bader_charges_e": {"O": -1.41}, "search": "PET-MAD relaxed 192 structures, and DFT tried 4. In J/m² over the chosen one they had 0.02, 0.00, 0.06, 0.06 in r²SCAN+rVV10, roughly, and -0.01, 0.00, 0.02, 0.05 on PET-MAD."}, "top": {"outermost_cations_to_the_electrode's_first_plane_A": 2.64, "that_plane's_buckling_A": 0.2, "outermost_non-metals'_heights_beyond_those_cations_A": {"O": [1.27, 1.27, 1.28, 1.33, 1.36, 1.52]}, "contacts_from_the_film_to_the_electrode": [{"pair": "O–Ti", "per_nm2": 22.7, "shortest_and_mean_A": [2.09, 2.19]}, {"pair": "Zr–Ti", "per_nm2": 12.6, "shortest_and_mean_A": [2.88, 3.3]}, {"pair": "Hf–Ti", "per_nm2": 12.6, "shortest_and_mean_A": [2.89, 3.3]}], "Bader_charge_of_the_electrode's_nearer_half_e_per_nm2": 5.76, "outermost_non-metals'_mean_Bader_charges_e": {"O": -1.41}, "search": "PET-MAD relaxed 192 structures, and DFT tried 4. In J/m² over the chosen one they had 0.01, 0.00, 0.05, 0.09 in r²SCAN+rVV10, roughly, and -0.00, 0.00, 0.01, 0.07 on PET-MAD."}}, "r²SCAN+rVV10_structure": {"formula": "O96Hf24Zr24Ti40N30", "cell_A": [[5.245, 0.0, 0.0], [0.005, 15.105, 0.0], [0.935, -4.042, 29.868]], "only_these_atoms_are_printed": "those from 0.7 Å inside the outermost cations' planes to 3.7 Å outside", "atoms_x_y_z_A": "Ti 3.53 12.62 -2.75; Ti 0.90 11.13 -2.69; Ti 0.88 14.16 -2.69; Ti 3.42 0.56 -2.65; Ti 0.90 5.10 -2.65; Ti 3.54 3.54 -2.62; Ti 3.51 6.57 -2.61; Ti 0.82 2.11 -2.58; Ti 3.42 9.60 -2.58; Ti 0.88 8.13 -2.57; O 1.76 12.67 -1.53; O 4.31 11.28 -1.36; O 4.27 14.10 -1.33; O 1.62 0.62 -1.28; O 1.74 9.66 -1.28; O 4.32 1.85 -1.27; Zr 2.55 2.62 -0.08; Zr 2.59 7.65 -0.07; Hf 0.08 10.02 -0.04; Hf 5.11 5.23 0.04; Hf 5.23 0.25 0.06; Zr 2.97 12.74 0.09; Zr 2.32 10.20 17.41; Hf 0.07 12.83 17.45; Hf 0.16 2.70 17.47; Hf 5.21 7.49 17.53; Zr 2.69 5.13 17.57; Zr 2.75 0.08 17.60; O 3.55 7.14 18.78; O 0.97 14.44 18.78; O 3.67 13.21 18.78; O 1.04 11.58 18.84; O 0.97 8.75 18.86; O 3.54 10.14 19.03; Ti 4.42 5.57 20.05; Ti 1.87 7.06 20.07; Ti 4.49 14.67 20.09; Ti 1.79 4.02 20.12; Ti 1.75 1.01 20.14; Ti 1.89 13.14 20.14; Ti 4.39 2.55 20.16; Ti 4.39 8.60 20.18; Ti 4.39 11.65 20.19; Ti 1.78 10.10 20.25"}}, "run_times": ["r²SCAN+rVV10 relaxation of the film's bulk crystal in VASP, 2 runs (12 atoms): 623 to 974 s each on 32 vCPUs (AMD EPYC).", "r²SCAN+rVV10, PBEsol, LDA, RPBE, TASK band edges of the film's bulk crystal in VASP, 2 runs (12 atoms): 110 to 172 s each on 32 vCPUs (AMD EPYC).", "HSE06 band edges of the film's bulk crystal in VASP, 2 runs (12 atoms): 2,856 to 3,103 s each on 32 vCPUs (AMD EPYC).", "r²SCAN+rVV10 Berry phases and PBEsol optical permittivity of the film's bulk crystal in VASP (12 atoms): 1,084 s on 32 vCPUs (AMD EPYC).", "r²SCAN+rVV10 relaxation of an electrode's bulk crystal in VASP (8 atoms): 752 s on 16 vCPUs (AMD EPYC).", "search for an interface's structure with the learned potential PET-MAD, 4 runs (142 atoms): 701 to 1,035 s each on 32 vCPUs (AMD EPYC).", "first relaxation of a capacitor with the learned potential PET-MAD, 16 runs (178 to 214 atoms): 18 to 47 s each on 8 vCPUs (AMD EPYC, Intel Xeon).", "r²SCAN+rVV10 relaxation of a capacitor in VASP, with steps from PET-MAD, 18 runs (178 to 214 atoms): 2,263 to 12,563 s each on 32 vCPUs (AMD EPYC, Intel Xeon).", "r²SCAN+rVV10 single point of a capacitor in VASP, with Bader charges by critic2, 2 runs (214 atoms): 2,438 to 2,504 s each on 32 vCPUs (AMD EPYC, Intel Xeon).", "PBEsol, LDA, RPBE single points of a capacitor in VASP, 2 runs (214 atoms): 2,857 to 3,716 s each on 32 vCPUs (Intel Xeon).", "PBEsol single point of a capacitor in VASP, 2 runs (214 atoms): 2,184 to 3,536 s each on 32 vCPUs (AMD EPYC).", "r²SCAN+rVV10 single point of a capacitor with spin in VASP, 2 runs (214 atoms): 5,152 to 5,934 s each on 32 vCPUs (AMD EPYC).", "TASK single point of a capacitor in VASP, 2 runs (214 atoms): 1,863 to 2,827 s each on 32 vCPUs (AMD EPYC).", "r²SCAN+rVV10 band edges and Berry phase of a crystal that repeats the film's middle in VASP, 2 runs (12 atoms): 77 to 80 s each on 32 vCPUs (AMD EPYC, Intel Xeon)."]}